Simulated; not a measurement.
{"property": "nucleation of a metal on a surface: a small cluster, flat against heaped", "metal": "Pd", "atoms": 3, "substrate": "bare cubic TaN(100), distorted", "series": ["Pd clusters on bare cubic TaN(100), distorted, by the number of atoms", "Clusters of 3 atoms on bare cubic TaN(100), distorted, by the metal", "Clusters of 3 Pd atoms, by the substrate"], "slab": "The slab was cut from the bulk crystal, with 3 atomic layers. The lowest is held at the bulk's places. Its cell has 96 atoms. Real cubic TaN has vacancies. This perfect, thin slab distorts, which in r²SCAN+rVV10 lifts one top N in four and lowers the energy by about 0.17 eV for each top Ta. That pattern is this cell's, not a measured one, and another functional or an adsorbate can change it. ", "method": "Plane-wave PAW DFT, with a dipole correction, a 3×3 k-mesh and 0.15 eV of Gaussian smearing, from which the energies are extrapolated to none. PBEsol (cutoff 510 eV) chose the structures. r²SCAN+rVV10 (510 eV) and RPBE (510 eV) relaxed those again wherever they give a value, with no wider search. All are on r²SCAN+rVV10's lattice. In the DFT code each final energy had a search for lower electronic states with collinear spins, which doesn't try every magnetic order. There is no spin–orbit, zero-point or thermal term, and no vibrations were calculated. The free atom is in each method's lowest state, which needn't be the real atom's.", "search": "The learned potentials PET-MAD-S v1.6.0 and PET-OMat-S v1.0.0 (with D3) and a third one relaxed 370 random, grown and altered starts, and any that split or came within 4.3 Å of its periodic image was dropped. PBEsol at 450 eV on a 2×2 k-mesh shifted off Γ began to relax 11 of their low structures, and went on with 6, of which 2 had the full settings. A potential also chose some of the relaxations' steps, but every structure here ends on DFT's own forces (at most 0.06 eV/Å, or 0.08 in the other relaxed methods). In r²SCAN+rVV10 and RPBE the lone adatom is a lower one, at another site or spin than the one that is printed, from a separate search for its diffusion in the same cell. The clusters had no such search, so that is left out of the agreement on the binding's sign.", "definitions": "A cluster is heaped if an atom sits on top of others, or stands over 1.2 Å above one and clearly further from the slab, so an upright one counts. Any other is called flat, and can be tilted, puckered or even three-dimensional. Either may be a saddle. One under which a bond of the slab has parted counts apart, as reacted. Reactions, alloying and defects weren't searched for. But for their difference, the energies are of the lower of flat and heaped, and a positive binding is a gain.", "known_errors": "This method missed our own marks against measurements. In r²SCAN+rVV10, dimers' binding on metals had a median error of 47% (0.09 eV; always guessing the measured median gives 34%), too strong in 6 of 14, with the right sign in 10 of 11 changes over 0.1 eV. Lone atoms' binding, nearly all on metals, had a median error of 26% (0.53 eV; always guessing the measured median gives 15%), too strong in 21 of 26, with the right sign in 48 of 62 changes over 0.1 eV. Whether the flat cluster of six is the lower gave the observed wetting in 50 of 59 pairs, and wrongly said 'wets' in 9 and 'does not wet' in 0, while guessing that metals alone are wetted gets 50. No nitride, silica or passivated face was among these. A search of twice the effort from another seed, on 25 random pairs of this sort, ended over 0.1 eV lower for 8 of 129 structures and as much higher for 1 (by at most 1.2 eV, or 11% of that one's binding against free atoms). It found 6 forms that the first hadn't, and missed 3. With a denser mesh (and a metal one layer thicker) or a wider sheet, the binding per atom of 12 clusters of four against free atoms moved by at most 0.09 eV (2%). Heaped less flat moved by at most 0.11 eV (10% of its mean size), but for one case whose new search missed the lowest heap, by 2.0 eV.", "doubts": ["Bulk Pd is magnetic in r²SCAN+rVV10 and RPBE, which the real metal isn't.", "Some of these results are doubtful; see the notes after them."], "energies_eV": {"binding per atom, against lone adatoms": {"PBEsol": 0.36, "r²SCAN+rVV10": 0.4, "RPBE": 0.24}, "binding of the last atom, against a lone adatom": {"PBEsol": 0.6, "r²SCAN+rVV10": 0.84, "RPBE": 0.35}, "energy per atom over the bulk metal": {"PBEsol": 0.73, "r²SCAN+rVV10": 0.7, "RPBE": 0.45}, "binding per atom, against free atoms": {"PBEsol": 3.72, "r²SCAN+rVV10": 3.74, "RPBE": 2.64}}, "forms_not_found": {"heaped": "Of the heaped structures that PBEsol followed, 3 became flat."}, "structures_in_PBEsol": {"surface_cell_ang": [[12.41, 0.0], [0.0, 12.41]], "flat": {"shape": "planar", "raised_atoms": 0, "distances_between_neighbours_ang": [2.64, 2.74, 2.75], "each_atom's_nearest_in_the_slab_ang": ["N 2.13", "Ta 2.69, Ta 2.70, N 2.74, N 2.86", "N 2.57, Ta 2.66, Ta 2.70, N 2.74"], "heights_over_the_clean_slab's_highest_atom_but_H_ang": [1.64, 1.96, 1.86], "largest_move_of_a_slab_atom_but_H_ang": 0.27, "bader_charge_e": -0.94, "atoms'_Hirshfeld_moments_muB": [0.0, 0.0, 0.0], "moment_of_the_cell_muB": 0.0, "work_function_eV": 3.86, "binding_within_the_cluster_lifted_off_and_frozen_eV": 3.9, "binding_of_that_frozen_cluster_to_the_slab_eV": 7.25, "distance_to_its_periodic_image_ang": 9.8, "atoms_from_its_middle_ang": ["Pd 0.05 -1.60 -0.18", "Pd 1.30 0.83 0.14", "Pd -1.34 0.77 0.04"], "nearest_slab_atoms_ang": ["N 0.09 -2.46 -2.13", "N -3.07 0.76 -1.86", "Ta -1.59 -0.80 -2.10", "Ta 1.72 -0.68 -2.07", "Ta 1.71 2.25 -2.11", "Ta -1.52 2.35 -2.14", "N 0.06 0.77 -2.31", "N 3.31 0.75 -1.89"]}}, "lone_adatom": {"binding_against_the_free_atom_eV": {"PBEsol": 3.35, "r²SCAN+rVV10": 3.34, "RPBE": 2.4}, "in_PBEsol": {"each_atom's_nearest_in_the_slab_ang": ["N 2.04"], "heights_over_the_clean_slab's_highest_atom_but_H_ang": [1.58], "largest_move_of_a_slab_atom_but_H_ang": 0.21, "bader_charge_e": -0.36, "atoms'_Hirshfeld_moments_muB": [0.0], "moment_of_the_cell_muB": 0.0, "work_function_eV": 3.56}}, "free_atom's_unpaired_electrons": {"PBEsol": 0.0, "r²SCAN+rVV10": 0.0, "RPBE": 0.0}, "bulk_metal_cohesive_energy_eV": {"PBEsol": 4.44, "r²SCAN+rVV10": 4.44, "RPBE": 3.09}, "clean_slab_in_PBEsol": {"work_function_eV": 3.39}, "other_runs": "Those of the lone adatom, the clean slab and the other references are in this pair's record of two atoms, and each smaller cluster's in its own.", "notes_on_the_results": {"doubts": ["The clean slab is magnetic in r²SCAN+rVV10, which may be an artefact, and the energies there include whatever of that magnetism the metal quenches."]}, "run_times": ["relaxations with a learned potential, and not DFT, 3 runs (99 atoms): 1 to 22 s each on one shared H100.", "search for a cluster's structures on the learned potential PET-MAD-S v1.6.0 (99 atoms): 337 s on 8 vCPUs (Intel Xeon).", "search for a cluster's structures on the learned potential PET-OMat-S v1.0.0 (99 atoms): 461 s on 8 vCPUs (AMD EPYC).", "PBEsol points of a first look at a cluster, in the DFT code, 4 runs (99 atoms): 136 to 181 s each on 8 vCPUs (AMD EPYC, AMD EPYC 9755, Intel Xeon).", "PBEsol points of a first look at a cluster (first steps chosen on PET-MAD-S v1.6.0, corrected to them), in the DFT code (99 atoms): 187 s on 8 vCPUs (Intel Xeon).", "PBEsol points of a first look at a cluster (first steps chosen on PET-OMat-S v1.0.0, corrected to them), in the DFT code, 6 runs (99 atoms): 170 to 243 s each on 8 vCPUs (AMD EPYC, AMD EPYC 9755).", "PBEsol points that relax a cluster (first steps chosen on PET-OMat-S v1.0.0, corrected to them), in the DFT code, 4 runs (99 atoms): 150 to 2,562 s each on 8 vCPUs (AMD EPYC, Intel Xeon).", "PBEsol points that relax a cluster, in the DFT code (99 atoms): 702 s on 8 vCPUs (AMD EPYC 9755).", "PBEsol points that relax a cluster, with the search for lower states (first steps chosen on PET-OMat-S v1.0.0, corrected to them), in the DFT code (99 atoms): 1,604 s on 32 vCPUs (Intel Xeon).", "PBEsol points that relax a cluster, with the search for lower states, in the DFT code (99 atoms): 526 s on 32 vCPUs (AMD EPYC).", "r²SCAN+rVV10 points that relax a cluster, with the search for lower states (first steps chosen on PET-OMat-S v1.0.0, corrected to them), in the DFT code (99 atoms): 6,082 s on 32 vCPUs (Intel Xeon).", "RPBE points that relax a cluster, with the search for lower states (first steps chosen on PET-OMat-S v1.0.0, corrected to them), in the DFT code (99 atoms): 1,268 s on 32 vCPUs (AMD EPYC).", "PBEsol single points of a cluster lifted off its slab, with the search for lower states, in the DFT code (3 atoms): 129 s on 8 vCPUs (Intel Xeon)."]}